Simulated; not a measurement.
{"property": "local vibrational modes of a defect", "host": "4H-SiC", "formula": "SiC", "defect": "N on a site of C paired with an interstitial H", "symbol": "N_C–H_i", "charge": "0", "space_group_of_the_host": "P6_3mc", "series": ["Local modes of an interstitial H paired with another defect, in 4H-SiC", "Local modes of N_C–H_i in 4H-SiC, by charge", "Local modes of N_C–H_i(0) across hosts"], "method": "Every value is calculated by DFT, and not measured, in the plane-wave PAW program VASP 6.6.1, and is in the meta-GGA r²SCAN unless it's under another method's name. The cell has 96 sites, on the lattice of r²SCAN in our DFT code, with one mean-value k-point, a cutoff of 500 eV and the PAW files C_GW_new, H_GW, N_GW_new and Si. Each run began with a rough one in PBEsol. The form and spin that it starts from were the lowest at this charge in HSE06, in a search of many sites, shapes and spins in our DFT code, on an earlier build, in which this charge is stable for some Fermi levels. That leaves out states whose carrier spreads into the host's bands. Such a search misses a lower form in about 4% of cases. r²SCAN relaxed that start, and moved each light atom (H#1 and N#2) by ±0.02 Å along three axes. The other force constants began as the perfect supercell's in r²SCAN, with guessed springs for new bonds. Those that a local mode needs were then calculated, by further moves along it, until at least 95% of it lay along calculated moves. That analysis is by our own code. To compare methods, the screened hybrid HSE06 and the GGAs PBEsol and RPBE were each set to relax the defect in that cell, and to move it there along the highest of those modes, up to three (only the highest of a degenerate set), allowing for a small change in their shape. All keep that one lattice. Each method's own would change its values. There is no dispersion term, spin–orbit coupling, temperature or zero-point expansion of the lattice.", "lab_check": "For modes of H, r²SCAN passed a check against 43 measured lines, mostly stretches, in Si, Ge, III–V and II–VI compounds and oxides. Taking the anharmonic fundamental where one is given, it was 3.3% off on average and 12% at worst, and its changes between defects in one host were 15% off, with the right sign in all 61 that were over 3%. Ten of those stretches have only a harmonic value, which was 5% too high on average. With the same anharmonic shifts, HSE06 was about 4% off (mostly too high), PBEsol 6% (mostly too low) and RPBE 3%. For modes of heavier atoms, r²SCAN passed a check against 45 measured lines in semiconductors, with none in an oxide. It found no mode for one. Its harmonic values of the rest were 2.0% off on average and 9% at worst, and its changes between defects in one host were 8% off, with the right sign in 269 of the 270 that were over 3%. HSE06 was about 2% off, and PBEsol and RPBE 3 to 4% too low. Over both H and heavier atoms, 45 isotope shifts were 4.6% off. Most of the measured lines were read in abstracts, reviews and tables, and no mode in a gap of the host's bands was among them.", "known_error": "In 95 defects in oxides, nitrides and other crystals with wide gaps, a cell of about twice this size changed local modes by 0.5% on average and 2.6% at most, but for one that relaxed otherwise. A 2×2×2 k-mesh changed those of about 120 defects by 0.2% on average and 3% at most. Harder PAW files at 950 eV changed 115 defects' modes by 0.5% on average and 7% at most. Moving every atom changed three defects' by at most 0.2%. A mode near a band's edge can count as local in one cell and not in another, and one can be missed if it's weakly localised, above all in a gap, or if it lies mostly on a displaced neighbour. Under 1,000 cm⁻¹ HSE06's values, which come from its forces, are now and then rough. ", "definitions": "A local mode here lies outside the perfect crystal's phonon bands (over 1% above their top, or in a gap and 2.5% clear of them), and has at least 30% of its kinetic energy on the light atoms and their neighbours. The defect's other atoms may have modes of their own, which are given apart, and only where they were calculated and lie over 2% above the bands. The point group is that of the atoms within about 3 Å of the defect, to 0.05 Å. Modes that it makes degenerate are given as one, at their mean, since the cell's shape and its k-points can split them, and can lower the point group too. Wavenumbers are harmonic unless they're called anharmonic, and are for each element's commonest isotope. Whether a mode shows in infrared absorption or Raman scattering isn't calculated. A light atom's force constants and own wavenumbers are with every other atom held, along its three principal axes, and aren't lines of a spectrum. Its quartiles are those of the wavenumbers among which its kinetic energy along that axis is shared once all atoms move. Inside the host's bands these are rough, since they rest mostly on the perfect crystal's force constants, and are no sharp lines. A small v is a vacancy.", "structure_in_r²SCAN": {"shape": "One H lies between the sites, with 3 Si at 1.66 to 1.96 Å. One N lies on a 4-fold site of C, with 4 Si at 1.84 to 1.94 Å and 1 H at 2.15 Å. Those two atoms are 2.15 Å apart.", "point_group": "Cs", "atoms_Å": {"H#1": "0.000 0.000 0.000", "N#2": "1.513 -0.872 -1.258", "Si#3": "-0.124 -1.581 -0.505", "Si#4": "1.308 0.898 -0.506", "Si#5": "2.992 -1.727 -0.564", "Si#6": "1.444 -0.831 -3.104", "Si#7": "-1.627 0.939 -0.550"}, "largest_force_left_eV/Å": 0.006}, "electrons_in_r²SCAN": {"net_spin_μB": 0, "least_gap_within_one_spin_at_the_k_point_eV": 2.9, "energies_of_other_net_spins_above_it_unrelaxed_eV": {"2 μB": 2.95}}, "top_of_the_host's_phonon_bands_in_r²SCAN": "956 cm⁻¹, from the force constants of a perfect cell of 160 sites. Those lack the long-range field of the longest longitudinal optical waves, which may lie higher, or in a gap. Without that field a gap among the optical bands can also close, and a mode in it then isn't listed.", "local_modes": [{"r²SCAN_wavenumber_cm⁻¹": 1747, "degeneracy": 1, "lies": "83% above the host's phonon bands", "shares_of_its_kinetic_energy": {"H#1": 0.97}, "moves_for_a_longest_of_1": {"H#1": "0.50 0.87 0.00"}, "changes_of_bonds_with_those_moves": {"H#1–Si#3": 0.87, "H#1–Si#4": -0.86}, "direction_of_H#1's_move": "90° from the c axis", "isotopes_in_r²SCAN": [{"change": "D in place of H at H#1", "wavenumber_cm⁻¹": 1257, "shift_cm⁻¹": -489.3, "ratio_of_H's_to_D's": 1.389}], "by_method_cm⁻¹": {"r²SCAN": 1747, "HSE06": 1741, "PBEsol": 1676, "RPBE": 1692}, "methods'_range_as_%_of_their_mean": 4.1}, {"r²SCAN_wavenumber_cm⁻¹": 1519, "degeneracy": 1, "lies": "59% above the host's phonon bands", "shares_of_its_kinetic_energy": {"H#1": 0.95, "N#2": 0.03}, "moves_for_a_longest_of_1": {"H#1": "-0.78 0.44 0.45", "N#2": "0.04 -0.02 -0.03"}, "changes_of_bonds_with_those_moves": {"H#1–Si#3": 0.51, "H#1–Si#4": 0.51, "H#1–Si#7": -0.72, "H#1–N#2": 1.04}, "direction_of_H#1's_move": "63° from the c axis", "isotopes_in_r²SCAN": [{"change": "D in place of H at H#1", "wavenumber_cm⁻¹": 1106, "shift_cm⁻¹": -412.9, "ratio_of_H's_to_D's": 1.373}, {"change": "¹⁵N in place of ¹⁴N at N#2", "wavenumber_cm⁻¹": 1517, "shift_cm⁻¹": -1.7}], "by_method_cm⁻¹": {"r²SCAN": 1519, "HSE06": 1522, "PBEsol": 1456, "RPBE": 1470}, "methods'_range_as_%_of_their_mean": 4.4}, {"r²SCAN_wavenumber_cm⁻¹": 1330, "degeneracy": 1, "lies": "39% above the host's phonon bands", "shares_of_its_kinetic_energy": {"H#1": 0.94}, "moves_for_a_longest_of_1": {"H#1": "0.38 -0.22 0.90"}, "changes_of_bonds_with_those_moves": {"H#1–Si#7": 0.68, "H#1–N#2": 0.17}, "direction_of_H#1's_move": "26° from the c axis", "isotopes_in_r²SCAN": [{"change": "D in place of H at H#1", "wavenumber_cm⁻¹": 992, "shift_cm⁻¹": -338.4, "ratio_of_H's_to_D's": 1.341}], "by_method_cm⁻¹": {"r²SCAN": 1330, "HSE06": 1334, "PBEsol": 1272, "RPBE": 1292}, "methods'_range_as_%_of_their_mean": 4.8}, {"r²SCAN_wavenumber_cm⁻¹": 686, "degeneracy": 1, "lies": "in the gap between the host's phonon bands, from 627 to 740 cm⁻¹", "shares_of_its_kinetic_energy": {"N#2": 0.66, "Si#5": 0.09, "Si#6": 0.07}, "moves_for_a_longest_of_1": {"H#1": "0.09 -0.05 0.17", "N#2": "-0.51 0.29 -0.81", "Si#3": "0.01 -0.01 0.05", "Si#5": "0.19 -0.11 0.13", "Si#6": "0.06 -0.03 0.23"}, "changes_of_bonds_with_those_moves": {"H#1–Si#7": 0.16, "N#2–Si#5": 1.11, "N#2–Si#6": -1.06}, "direction_of_N#2's_move": "36° from the c axis", "isotopes_in_r²SCAN": [{"change": "¹⁵N in place of ¹⁴N at N#2", "wavenumber_cm⁻¹": 670, "shift_cm⁻¹": -15.6}]}], "light_atoms_in_r²SCAN": [{"atom": "H#1", "neighbours_Å": {"Si#3": 1.664, "Si#4": 1.665, "Si#7": 1.958}, "principal_axes": [{"axis": "-0.50 -0.87 0.00", "force_constant_eV/Å²": 11.0, "own_wavenumber_cm⁻¹": 1726, "quartiles_cm⁻¹": [1750, 1750, 1750]}, {"axis": "-0.77 0.44 0.47", "force_constant_eV/Å²": 8.19, "own_wavenumber_cm⁻¹": 1486, "quartiles_cm⁻¹": [1520, 1520, 1520]}, {"axis": "0.40 -0.23 0.89", "force_constant_eV/Å²": 6.27, "own_wavenumber_cm⁻¹": 1301, "quartiles_cm⁻¹": [1330, 1330, 1330]}], "harmonic_zero_point_energy_saved_by_D_meV": 81}, {"atom": "N#2", "neighbours_Å": {"Si#5": 1.844, "Si#6": 1.847, "Si#4": 1.934, "Si#3": 1.937, "H#1": 2.153}, "principal_axes": [{"axis": "0.26 -0.14 0.95", "force_constant_eV/Å²": 22.2, "own_wavenumber_cm⁻¹": 656, "quartiles_cm⁻¹": [640, 690, 690]}, {"axis": "0.82 -0.49 -0.30", "force_constant_eV/Å²": 21.9, "own_wavenumber_cm⁻¹": 651, "quartiles_cm⁻¹": [570, 640, 640]}, {"axis": "0.51 0.86 -0.01", "force_constant_eV/Å²": 15.9, "own_wavenumber_cm⁻¹": 555, "quartiles_cm⁻¹": [520, 570, 590]}]}], "bonds_by_method_Å": {"mean from H#1 to Si#3 and Si#4": {"r²SCAN": 1.665, "HSE06": 1.671, "PBEsol": 1.692, "RPBE": 1.682}, "mean from N#2 to Si#5 and Si#6": {"r²SCAN": 1.846, "HSE06": 1.847, "PBEsol": 1.851, "RPBE": 1.852}}, "host_crystal": {"primitive_cell_Å": ["3.0779 0.0000 0.0000", "-1.5390 2.6655 0.0000", "0.0000 0.0000 10.0772"], "supercell_matrices": {"96 sites": [[4, 2, 0], [-2, 2, 0], [1, 2, 1]]}}, "run_times": ["r²SCAN relaxation, force constants and local modes, in VASP, in the small cell (97 atoms): 2,123 s on 16 vCPUs (AMD EPYC).", "HSE06 relaxation and displacements, in VASP, in the small cell (97 atoms): 1,112 s on 32 vCPUs (AMD EPYC).", "PBEsol relaxation and displacements, in VASP, in the small cell (97 atoms): 220 s on 16 vCPUs (AMD EPYC).", "RPBE relaxation and displacements, in VASP, in the small cell (97 atoms): 378 s on 16 vCPUs (AMD EPYC).", "r²SCAN single point at another spin, in VASP, in the small cell (97 atoms): 154 s on 16 vCPUs (Intel Xeon)."]}